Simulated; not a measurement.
{"material": "P2₁/c MoO₂(010) on P2₁2₁2₁ BaSiO₃(001)", "family": "metals on semiconductors and insulators", "design": {"substrate": "BaSiO3", "film": "MoO2", "fit": 1}, "method": "One abrupt interface between two stoichiometric slabs in vacuum, at 0 K, with the film strained to the substrate. Indices are on the axes of each space group's standard setting. Each crystal was relaxed beforehand in r²SCAN+rVV10 in VASP. The learned potential PET-MAD ranked its faces and endings, and with D3 chose the arrangement, and but for magnetic metals and some other magnets set the film's thinning and inner displacements and each slab's far face, which DFT holds as they are. r²SCAN+rVV10 in our DFT code (PAW, 480 eV, dipole correction) relaxed up to 6 Å on each side of the interface, and the same atoms of each slab alone, for up to three pairs of endings. The values are those of the pair with the highest work of separation less the cost of its two cuts, which is the potential's less what the bare slabs gain in DFT. Band edges are those of the unstrained bulk crystals in HSE06, plus any spin–orbit shift from r²SCAN in VASP, lined up by the atoms' potentials in each slab's middle, and followed to the interface along any field there.", "check_against_measurements": {"summary": "The barriers were compared with published measurements on 249 pairs, whatever face was measured and with a pair's two barriers related by its measured gap, and were 0.45 eV off for electrons and 0.53 for holes (root mean square), with the largest misses on wide gaps. Their differences between two substrates under one metal beat predicting none, though for electrons only narrowly without the gaps of over 5 eV, but those between two metals on one substrate didn't: they were 0.44 eV off against 0.38, though 70% of those measured at 0.2 eV or more had the right sign. The works were compared with those of 62 pairs, mostly from liquid drops on ceramics or glass and then raised by 28% (the median by which the solid metals' calculated surface energies exceed their liquids' measured surface tensions), and were 0.76 J/m² too high on average, most of all on nitrides, SiC and diamond, and their differences were worse than predicting none (1.04 against 0.54 J/m²). The dipole is unchecked. Where two metals' barriers were calculated to differ by 0.65 eV or more, the measured difference was typically a third of that, so a ranking of metals is the calculation's, and may not hold in real contacts. The 25 electron barriers that were calculated at 0.6 eV or less, with 1.5 eV or more for holes, were 0.5 eV too low on average. About a fifth of the library was added after this comparison: most of its magnets, ordered alloys and semimetals, every crystal of over 24 atoms, and those with Pr, Nd or a noble gas. Eleven electron barriers with those metals, seven of them Cr's, were then 0.77 eV off, or 0.43 without Cr on BN, which was 2.2 eV too low. Three more were stopped unfinished.", "properties": {"electron barrier": {"bar": "missed, with an error in a change of substrate of 0.63 eV, against a bar of 0.40 and 1.31 for predicting no change", "least_change_taken_as_resolved": "0.65 eV"}, "hole barrier": {"bar": "missed, with an error in a change of substrate of 0.80 eV, against a bar of 0.40 and 1.71 for predicting no change", "least_change_taken_as_resolved": "0.8 eV"}}, "failed": {"a barrier's change between two metals on one substrate": "an error of 0.44 eV, against a bar of 0.40 and 0.38 for predicting no change", "work of separation": "an error in a change of 1.04 J/m², against a bar of 0.45 and 0.54 for predicting no change"}}, "known_limit": "Against measurements of liquid metals on crystals with a gap, this method's works of separation did worse than predicting no change. They are those of ideal, clean faces, and can be many times the measured ones, above all on diamond, SiC and nitrides.", "warnings": ["Nothing tests whether the two crystals would react, or whether this interface could be grown. Other faces, endings or oxygen contents can give very different values."], "substrate": {"formula": "BaSiO3", "space_group": "P2_12_12_1", "lattice_lengths_A": [4.569, 5.577, 12.419], "face": "(001)", "cells_in_the_ending": 1, "outer_planes_before_relaxing": "O, Ba at 0.3 Å, SiO at 1.0 Å, O at 1.5 Å", "hse06_gap_eV": 6.46, "r2scan_rvv10_gap_without_spin_orbit_coupling_eV": 5.34, "spin_orbit_coupling_included": true, "bare_ionisation_energy_eV": 6.37, "bare_electron_affinity_eV": -0.09}, "film": {"formula": "MoO2", "space_group": "P2_1/c", "lattice_lengths_A": [5.534, 4.865, 5.636], "face": "(010)", "cells_in_the_ending": 1, "outer_planes_before_relaxing": "O₂, Mo₂ at 1.1 Å, O₂ at 2.1 Å, O₂ at 2.5 Å", "note": "The lattice lengths are the unstrained crystal's, and the bare levels the strained film's.", "bare_work_function_eV": 6.24}, "fit": "2 cells of MoO₂(010) on 2 of BaSiO₃(001), with [001] along [010], in 51.0 Å² and 120 atoms; the film is strained by −1.0% and −4.5% in the plane and +3.0% along its normal", "values": {"electron_barrier_eV": 3.39, "hole_barrier_eV": 3.07, "work_of_separation_J_per_m2": 0.85, "shortest_distance_across_A": 2.02, "interface_dipole_eV": 2.94}, "standard_errors": {}, "definitions": {"electron_barrier_eV": "The substrate's conduction edge less the Fermi level.", "hole_barrier_eV": "The Fermi level less the substrate's valence edge.", "work_of_separation_J_per_m2": "The energy to part the interface into two relaxed slabs, with the film still strained.", "shortest_distance_across_A": "The shortest distance between an atom of the substrate and one of the film.", "interface_dipole_eV": "How far joining raises the film's levels against the substrate's, from where a common vacuum level puts them."}, "search": ["the learned potential PET-MAD, with D3's dispersion, relaxed 32 placings, and has a work of separation of 0.73 J/m² for this one", "BaSiO₃ ends, before relaxing and in one cell of its face, in O, Ba at 0.3 Å, SiO at 1.0 Å, O at 1.5 Å", "MoO₂ ends, before relaxing and in one cell of its face, in O₂, Mo₂ at 1.1 Å, O₂ at 2.1 Å, O₂ at 2.5 Å"], "other_endings": [], "bonding": "shortest distance across 2.02 Å (Mo–O, the film's atom first); contacts within 1.17 times their covalent radii and 0.7 Å of both atoms' shortest: Mo–O 2.0 per nm² at 2.02 Å, O–Ba 7.8 per nm² at 2.66–2.82 Å", "structure": {"cell_A": [[0.0, 5.577, 0.0], [-9.139, 0.0, 0.0], [0.0, 0.0, 44.8]], "symbols": "O Ba O Si O O Si O Ba O O Ba O Si O O Si O Ba O O Ba O Si O O Si O Ba O O Ba O Si O O Si O Ba O O Ba O Si O O Si O Ba O O Ba O Si O O Si O Ba O O O Mo Mo O O O O Mo Mo O O O O Mo Mo O O O O Mo Mo O O O O Mo Mo O O O O Mo Mo O O O O Mo Mo O O O O Mo Mo O O O O Mo Mo O O O O Mo Mo O O", "substrate_atoms": 60, "positions_from_the_learned_potential_A": [[-1.1, 2.27, 7.07], [-3.31, 3.79, 7.36], [-1.1, 5.15, 7.86], [-0.8, 1.13, 8.13], [-3.73, 1.17, 8.51], [-1.44, 1.52, 9.63], [-3.07, 1.66, 9.95], [-3.36, 3.23, 10.14], [-1.02, 4.53, 10.81], [-3.41, 0.66, 11.16], [-1.16, 3.43, 13.19], [-3.52, 1.76, 13.52], [-1.17, 0.45, 14.1], [-1.47, 4.47, 14.37], [-3.09, 4.36, 14.74], [-0.81, 4.01, 15.82], [-3.76, 3.89, 16.19], [-3.46, 2.34, 16.46], [-1.23, 1.03, 17.04], [-3.44, 4.94, 17.37], [-0.46, 1.68, 19.53], [-3.51, 3.88, 19.76], [-1.26, 4.93, 20.58], [-0.71, 0.84, 20.86], [-3.88, 1.18, 20.69], [-1.64, 1.63, 21.95], [-3.27, 1.57, 22.22], [-3.64, 3.11, 22.38], [-1.43, 4.29, 23.25], [-3.61, 0.4, 23.22], [-5.67, 2.27, 7.07], [-7.88, 3.79, 7.36], [-5.67, 5.15, 7.86], [-5.37, 1.13, 8.13], [-8.3, 1.17, 8.51], [-6.01, 1.52, 9.63], [-7.64, 1.66, 9.95], [-7.93, 3.23, 10.14], [-5.59, 4.53, 10.81], [-7.98, 0.66, 11.16], [-5.73, 3.43, 13.19], [-8.08, 1.76, 13.52], [-5.74, 0.45, 14.1], [-6.04, 4.47, 14.37], [-7.66, 4.36, 14.74], [-5.38, 4.01, 15.82], [-8.33, 3.89, 16.19], [-8.03, 2.34, 16.46], [-5.8, 1.03, 17.04], [-8.01, 4.94, 17.37], [-5.9, 2.2, 19.38], [-8.04, 3.79, 19.74], [-5.85, 5.17, 20.2], [-5.53, 1.13, 20.5], [-8.5, 0.58, 21.83], [-6.14, 1.56, 21.99], [-7.63, 1.67, 22.73], [-8.15, 3.15, 22.57], [-5.72, 4.44, 23.0], [-7.36, 1.16, 24.28], [-8.59, 1.12, 37.73], [-1.61, 2.79, 37.51], [-5.22, 4.41, 36.35], [-3.03, 3.18, 36.28], [-7.02, 4.22, 35.5], [-0.17, 5.48, 35.46], [-0.13, 2.75, 34.98], [-2.4, 4.29, 34.92], [-7.66, 3.18, 33.88], [-0.64, 4.35, 33.82], [-5.88, 3.25, 32.93], [-8.15, 4.79, 32.83], [-8.16, 1.99, 32.47], [-1.32, 3.24, 32.39], [-5.2, 4.35, 31.41], [-3.07, 3.21, 31.35], [-6.97, 4.3, 30.39], [-0.13, 5.55, 30.35], [-0.1, 2.77, 29.92], [-2.39, 4.33, 29.87], [-7.64, 3.23, 28.89], [-0.58, 4.4, 28.88], [-5.85, 3.21, 27.87], [-8.12, 4.86, 27.78], [-8.13, 2.09, 27.22], [-1.31, 3.33, 27.42], [-5.28, 4.34, 26.52], [-3.03, 3.19, 26.5], [-6.82, 4.36, 25.43], [-0.38, 5.51, 25.46], [-4.02, 3.91, 37.73], [-6.18, 0.01, 37.51], [-0.65, 1.62, 36.35], [-7.6, 0.39, 36.28], [-2.45, 1.43, 35.5], [-4.74, 2.7, 35.46], [-4.7, 5.54, 34.98], [-6.97, 1.5, 34.92], [-3.09, 0.4, 33.88], [-5.21, 1.56, 33.82], [-1.31, 0.46, 32.93], [-3.58, 2.0, 32.83], [-3.59, 4.78, 32.47], [-5.89, 0.45, 32.39], [-0.64, 1.56, 31.41], [-7.64, 0.42, 31.35], [-2.4, 1.53, 30.41], [-4.69, 2.75, 30.3], [-4.72, 5.53, 29.93], [-6.99, 1.49, 29.8], [-3.08, 0.43, 28.97], [-5.22, 1.54, 28.86], [-1.29, 0.54, 28.0], [-3.6, 1.95, 27.74], [-3.54, 4.84, 27.39], [-5.87, 0.53, 27.14], [-0.7, 1.53, 26.53], [-7.74, 0.44, 26.11], [-1.87, 2.26, 25.19], [-4.19, 3.75, 25.07]], "relaxed_positions_A": [[-1.1, 2.27, 7.07], [-3.31, 3.79, 7.36], [-1.1, 5.15, 7.86], [-0.8, 1.13, 8.13], [-3.73, 1.17, 8.51], [-1.44, 1.52, 9.63], [-3.07, 1.66, 9.95], [-3.36, 3.23, 10.14], [-1.02, 4.53, 10.81], [-3.41, 0.66, 11.16], [-1.16, 3.43, 13.19], [-3.52, 1.76, 13.52], [-1.17, 0.45, 14.1], [-1.47, 4.47, 14.37], [-3.09, 4.36, 14.74], [-0.81, 4.01, 15.82], [-3.76, 3.89, 16.19], [-3.46, 2.34, 16.46], [-1.23, 1.03, 17.04], [-3.44, 4.94, 17.37], [-0.58, 1.8, 19.54], [-3.46, 3.85, 19.74], [-1.22, 4.95, 20.51], [-0.72, 0.87, 20.83], [-3.83, 1.18, 20.73], [-1.61, 1.56, 22.03], [-3.25, 1.57, 22.27], [-3.59, 3.14, 22.4], [-1.36, 4.3, 23.21], [-3.63, 0.45, 23.31], [-5.67, 2.27, 7.07], [-7.88, 3.79, 7.36], [-5.67, 5.15, 7.86], [-5.37, 1.13, 8.13], [-8.3, 1.17, 8.51], [-6.01, 1.52, 9.63], [-7.64, 1.66, 9.95], [-7.93, 3.23, 10.14], [-5.59, 4.53, 10.81], [-7.98, 0.66, 11.16], [-5.73, 3.43, 13.19], [-8.08, 1.76, 13.52], [-5.74, 0.45, 14.1], [-6.04, 4.47, 14.37], [-7.66, 4.36, 14.74], [-5.38, 4.01, 15.82], [-8.33, 3.89, 16.19], [-8.03, 2.34, 16.46], [-5.8, 1.03, 17.04], [-8.01, 4.94, 17.37], [-5.84, 2.2, 19.37], [-7.99, 3.78, 19.73], [-5.79, 5.16, 20.2], [-5.47, 1.12, 20.5], [-8.45, 0.62, 21.73], [-6.1, 1.57, 21.98], [-7.61, 1.67, 22.69], [-8.12, 3.17, 22.55], [-5.7, 4.45, 22.98], [-7.37, 1.13, 24.22], [-8.6, 1.11, 37.69], [-1.62, 2.78, 37.48], [-5.23, 4.39, 36.31], [-3.04, 3.16, 36.25], [-7.03, 4.2, 35.46], [-0.18, 5.46, 35.42], [-0.14, 2.74, 34.94], [-2.41, 4.27, 34.88], [-7.66, 3.17, 33.85], [-0.65, 4.33, 33.78], [-5.89, 3.23, 32.89], [-8.16, 4.77, 32.79], [-8.17, 1.97, 32.43], [-1.33, 3.22, 32.35], [-5.21, 4.33, 31.37], [-3.08, 3.19, 31.31], [-6.98, 4.28, 30.37], [-0.14, 5.52, 30.31], [-0.13, 2.74, 29.87], [-2.41, 4.3, 29.81], [-7.67, 3.21, 28.85], [-0.58, 4.39, 28.84], [-5.85, 3.22, 27.89], [-8.11, 4.88, 27.79], [-8.14, 2.08, 27.21], [-1.28, 3.37, 27.31], [-5.33, 4.33, 26.52], [-3.0, 3.17, 26.46], [-6.86, 4.29, 25.46], [-0.36, 5.48, 25.41], [-4.03, 3.89, 37.69], [-6.19, -0.01, 37.48], [-0.66, 1.6, 36.31], [-7.61, 0.37, 36.25], [-2.46, 1.41, 35.46], [-4.75, 2.68, 35.42], [-4.71, 5.52, 34.94], [-6.98, 1.48, 34.88], [-3.09, 0.38, 33.85], [-5.22, 1.54, 33.78], [-1.32, 0.44, 32.89], [-3.59, 1.99, 32.79], [-3.6, 4.76, 32.43], [-5.9, 0.43, 32.35], [-0.64, 1.54, 31.37], [-7.65, 0.4, 31.31], [-2.41, 1.5, 30.39], [-4.71, 2.71, 30.28], [-4.73, 5.49, 29.89], [-6.99, 1.48, 29.77], [-3.08, 0.4, 28.92], [-5.21, 1.51, 28.83], [-1.3, 0.54, 27.95], [-3.58, 1.97, 27.72], [-3.56, 4.83, 27.33], [-5.85, 0.54, 27.07], [-0.7, 1.53, 26.47], [-7.76, 0.44, 26.08], [-1.86, 2.29, 25.11], [-4.22, 3.78, 25.09]], "largest_force_eV_per_A": 0.067}, "run_times": ["structure search with the learned potential PET-MAD and D3 (120 atoms): 337 s on 16 vCPUs (AMD EPYC).", "r²SCAN+rVV10 potentials and edges of a bulk crystal in our DFT code (20 atoms): 14 s on 16 vCPUs (AMD EPYC).", "HSE06 band edges of a bulk crystal in our DFT code (20 atoms): 12 s on 16 vCPUs (AMD EPYC).", "r²SCAN+rVV10 relaxation of a slab in our DFT code, 3 runs (60 to 120 atoms): 50 to 482 s each on 16 vCPUs (AMD EPYC, Intel Xeon).", "r²SCAN+rVV10 single point of a slab in our DFT code, 3 runs (60 to 120 atoms): 37 to 246 s each on 16 vCPUs (AMD EPYC, Intel Xeon)."]}